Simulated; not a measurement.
{"subject": "Segregation of B to the Σ7 (321)[-111] symmetric tilt boundary of W (bcc)", "series": ["Guests at the Σ7 (321)[-111] symmetric tilt boundary of W (bcc), in which the guest changes", "B at the grain boundaries of W (bcc), in which the boundary changes", "B at the Σ7 (321)[-111] symmetric tilt boundary of bcc metals, in which the host changes"], "method": "Plane-wave PAW r²SCAN, at a cutoff of 330 eV, with no spin–orbit coupling, zero-point energy or entropy. The periodic cell has 150 sites and one guest for every 0.94 nm² of the boundary, 9.4 Å from its images. Its size is fixed, and its second boundary, whose atoms are held, is 13.0 Å away. The learned potential PET-MAD proposed forms at the boundary from 66 starts. r²SCAN relaxed 5 of those forms, mostly the likeliest to be lowest. The perfect crystal, in a cell of 128 sites, was searched likewise. The starts had the guest both on sites and in holes, and an atom that it replaces goes to the perfect crystal. A guest beside a vacancy wasn't tried, and a large one may lie lower there. Relaxations ran to 0.015 eV/Å, looser than the program's default, on 4 k-points with a Gaussian smearing of 0.25 eV. Each energy is a single point on 26 k-points, at a smearing of 0.15 eV, with a search for lower electronic states, extrapolated to no smearing. In those the program solves a few k-points and interpolates to the rest, which isn't its default, and the search's trials take a coarser mesh. The other cells' meshes are about as dense. The other methods are such single points on r²SCAN's lowest structures, scaled to their own volume of W: PBEsol (330 eV, lengths × 0.9952) and RPBE (330 eV, lengths × 1.0091). Neighbours are an element's atoms up to 1.25 times as far as its nearest. A segregation energy is a form's energy less that of the guest's lowest form in the perfect crystal, so a negative one means that the boundary binds it. Whether the guest would dissolve or precipitate isn't tested.", "known_errors": "In our tests on 14 cases in metals, twice the area moved the lowest segregation energy by 0.04 eV on average (6% of the mean size, and at most 0.20 eV), and the change in the work of separation by 0.05 eV on average (5% of the mean size, and at most 0.39 eV). Harder searches on other potentials found a form over 0.05 eV lower, in the bulk or at the boundary, in none of 40 random cases, and on the faces in 1 of 40.", "lab_check": "This sort missed its lab check, of segregation energies in metals. Differences between guests' enthalpies in one metal were off by 0.43 eV, or 139% of their measured size. The median of three of our higher-energy boundaries stood for a polycrystal. Ours is the lowest site's energy at 0 K, while a measurement is made hot, and averages over many sites.", "clean_boundary": {"method": "r²SCAN", "crystal": "bcc", "sigma": 7, "disorientation_deg": 38.21, "energy_J_m2": 2.531, "excess_volume_A": 0.29, "work_of_separation_J_m2": 5.1, "roomiest_hole_radius_A": 2.1, "roomiest_hole_radius_in_the_bulk_A": 1.77, "repeat_in_coincidence_cells": 1, "found_by": "A search of 3,081 trials on interatomic potentials, ranked by the learned PET-MAD, varied the grains' slide, the boundary's number of atoms and its repeat, at the crystal's composition. r²SCAN relaxed the lowest candidates, and this is the lowest of those that ended soundly, or the simplest that ties with it."}, "in_the_perfect_crystal": [{"form": "interstitial", "r²SCAN": {"nearest_site_of_the_clean_cell_A": 1.58, "guest_to_neighbours_A": {"W": [1.97, 1.97, 2.21, 2.21, 2.21, 2.21]}, "guest_Voronoi_volume_A3": 9.6, "largest_move_of_the_host_A": 0.38, "guest_Bader_charge_e": -1.28}}, {"form": "in place of W", "r²SCAN": {"site_without_the_guest": {"neighbours": "14 W at a mean 2.92 Å", "Voronoi_volume_A3": 15.9}, "guest_off_that_site_A": 0.76, "guest_to_neighbours_A": {"W": [2.35, 2.35, 2.36, 2.36, 2.44]}, "guest_Voronoi_volume_A3": 14.9, "largest_move_of_the_host_A": 0.03, "guest_Bader_charge_e": -0.77, "above_the_lowest_eV": 0.6}}], "at_the_boundary": [{"form": "interstitial, 0.5 Å from the plane", "such_places_per_nm2": 5.32, "r²SCAN": {"nearest_site_of_the_clean_cell_A": 1.88, "guest_to_neighbours_A": {"W": [2.15, 2.25, 2.32, 2.38, 2.47, 2.49, 2.61]}, "guest_Voronoi_volume_A3": 12.1, "largest_move_of_the_host_A": 0.27, "guest_Bader_charge_e": -1.07, "segregation_energy_eV": -3.54}}, {"form": "interstitial, 2.2 Å from the plane", "such_places_per_nm2": 5.32, "r²SCAN": {"nearest_site_of_the_clean_cell_A": 1.28, "guest_to_neighbours_A": {"W": [2.11, 2.15, 2.22, 2.26, 2.28, 2.3]}, "guest_Voronoi_volume_A3": 11.3, "largest_move_of_the_host_A": 0.88, "guest_Bader_charge_e": -1.19, "segregation_energy_eV": -2.44}}, {"form": "interstitial, 0.7 Å from the plane", "such_places_per_nm2": 5.32, "r²SCAN": {"nearest_site_of_the_clean_cell_A": 1.91, "guest_to_neighbours_A": {"W": [2.1, 2.1, 2.11, 2.14, 2.21, 2.25]}, "guest_Voronoi_volume_A3": 10.1, "largest_move_of_the_host_A": 0.19, "guest_Bader_charge_e": -1.3, "segregation_energy_eV": -2.22}}, {"form": "interstitial, 1.9 Å from the plane", "such_places_per_nm2": 5.32, "r²SCAN": {"nearest_site_of_the_clean_cell_A": 1.36, "guest_to_neighbours_A": {"W": [2.14, 2.2, 2.21, 2.23, 2.27, 2.3]}, "guest_Voronoi_volume_A3": 11.6, "largest_move_of_the_host_A": 1.08, "guest_Bader_charge_e": -1.14, "segregation_energy_eV": -2.1}}, {"form": "in place of W, 0.6 Å from the plane", "such_places_per_nm2": 5.32, "r²SCAN": {"site_without_the_guest": {"neighbours": "11 W at a mean 2.83 Å", "Voronoi_volume_A3": 16.1}, "guest_off_that_site_A": 0.82, "guest_to_neighbours_A": {"W": [2.34, 2.35, 2.38, 2.4, 2.43, 2.52, 2.58]}, "guest_Voronoi_volume_A3": 13.6, "largest_move_of_the_host_A": 0.25, "guest_Bader_charge_e": -0.92, "segregation_energy_eV": -1.61}}], "lowest_form": {"segregation_energy_eV": {"r²SCAN": -3.54, "PBEsol": -3.49, "RPBE": -3.22}, "agreement": "The methods agree on the sign. In r²SCAN, PBEsol and RPBE the boundary binds the guest. They span 0.32 eV, or 9% of the largest."}, "cohesion": {"method": "The cell is parted at the weakest cut that was found for the clean boundary (others may be as weak) by 13 Å of vacuum, with a dipole correction, and relaxed. The change in the work of separation is the guest's energy on the faces less that in its lowest form at the boundary (Rice and Wang's measure), so a positive one strengthens it and a negative one embrittles it. This is ideal brittle parting, with no plasticity, and it matters only as far as the guest gathers there. r²SCAN relaxed 3 of the potential's forms on the faces.", "lab_check": "This sort passed its lab check, of the sign of a guest's effect on cohesion in metals. Most of those measurements are loose, and the size of the change is unchecked.", "with_the_guest_in_its_lowest_form_on_or_just_under_either_face": {"form": "in place of W, 0.5 Å beneath the outermost plane of a face, though open to the vacuum", "r²SCAN": {"site_without_the_guest": {"neighbours": "8 W at a mean 2.82 Å"}, "guest_off_that_site_A": 0.77, "guest_to_neighbours_A": {"W": [2.23, 2.29, 2.3, 2.3, 2.38]}, "largest_move_of_the_host_A": 0.11, "guest_Bader_charge_e": -0.97, "change_in_work_function_eV": -0.02, "segregation_energy_eV": -2.77}, "change_in_work_of_separation_eV_per_guest": {"r²SCAN": 0.77, "PBEsol": 0.84, "RPBE": 0.77}, "at_this_coverage": {"r²SCAN": {"J_m2": 0.13, "percent_of_the_clean_work": 2.6}}, "agreement": "The methods agree on the sign. In r²SCAN, PBEsol and RPBE it raises the work of separation of the boundary. They span 0.07 eV, or 8% of the largest."}, "with_the_guest_left_where_that_cut_finds_it": {"form": "added, 0.1 Å beyond the outermost plane of a face", "r²SCAN": {"guest_to_neighbours_A": {"W": [2.17, 2.27, 2.3, 2.3]}, "largest_move_of_the_host_A": 0.13, "guest_Bader_charge_e": -0.86, "change_in_work_function_eV": 0.11, "segregation_energy_eV": -2.71}, "change_in_work_of_separation_eV_per_guest": {"r²SCAN": 0.83, "PBEsol": 0.88, "RPBE": 0.82}, "at_this_coverage": {"r²SCAN": {"J_m2": 0.14, "percent_of_the_clean_work": 2.8}}, "agreement": "The methods agree on the sign. In r²SCAN, PBEsol and RPBE it raises the work of this parting, which isn't the easiest. They span 0.06 eV, or 7% of the largest."}}, "structure": {"about": "The lowest form at the boundary, relaxed in r²SCAN, in Å, from the guest outwards. The boundary is normal to z.", "cell": [[7.318, 6.846, 0.0], [-6.404, 6.846, 0.0], [0.0, 0.0, 25.992]], "atoms": "B 0.00 0.00 0.00; W -0.89 -0.65 1.85; W 1.08 -0.51 -1.90; W 0.04 1.94 -1.27; W 0.99 1.85 1.12; W 0.14 -2.46 -0.13; W -1.71 -0.50 -1.74; W 1.92 -0.64 1.65; W -1.72 1.80 1.08; W -2.73 1.94 -1.26; W 2.79 1.93 -1.26; W -2.63 -2.57 -0.11; W 0.08 1.37 3.56; W 2.88 -2.56 -0.15; W -3.59 -0.63 1.68; W -0.86 1.45 -3.66; W 0.08 -3.01 2.68; W -0.83 -2.90 -2.75; W 3.78 -0.51 -1.79; W 3.73 1.89 1.11; W -0.78 4.27 -0.14; W 1.90 1.47 -3.67; W 1.91 -2.92 -2.77; W 0.06 -0.98 -4.43; W 1.00 -1.06 4.33; W -2.67 1.37 3.54; W 1.95 4.27 -0.13; W 2.82 1.36 3.53; W -0.84 3.83 2.65; W -4.46 -0.51 -1.75; W -1.76 -1.06 4.36; W -2.68 -3.01 2.70; W 2.83 -3.01 2.66; W 1.00 3.95 -2.77; W -4.48 1.89 1.10; W 4.67 -0.62 1.64; W 1.90 3.85 2.67; W -1.74 3.94 -2.76; W -0.84 -4.94 1.11; W 0.93 -4.91 -1.23; W -2.68 -0.97 -4.41; W -3.61 1.45 -3.65; W 2.83 -0.98 -4.44; W -3.57 -2.90 -2.74; W -1.80 -4.92 -1.23; W 3.75 -1.05 4.29; W 4.64 1.45 -3.65; W -0.83 0.90 6.06; W 1.00 3.35 5.19; W 0.97 0.96 -6.16; W 0.06 3.43 -5.30; W -4.50 -1.05 4.31; W -0.82 -3.50 5.21; W 0.97 -3.42 -5.30; W 1.92 0.90 6.04; W -1.74 3.35 5.19; W -1.78 0.96 -6.16; W 0.06 -5.40 -3.64; W 1.01 6.23 1.64; W -1.77 -3.42 -5.29; W 1.92 -3.49 5.19; W 0.11 6.33 -1.77; W 0.99 -5.48 3.53; W 5.56 1.36 3.53; W -2.68 3.42 -5.30; W 2.81 3.43 -5.30; W 0.09 -1.53 6.87; W -5.42 -0.97 -4.41; W -3.57 0.91 6.05; W 5.56 -0.98 -4.42; W -0.87 -1.47 -6.97; W 0.08 5.80 4.29; W -3.58 -3.50 5.20; W 3.72 0.96 -6.16; W 1.88 -1.47 -6.98; W -2.66 -1.53 6.87; W 2.84 -1.53 6.86; W 4.66 0.90 6.04; W -4.52 0.96 -6.15; W -3.61 -1.47 -6.97; W 0.09 2.87 7.72; W -0.87 2.91 -7.82; W 0.09 -5.95 6.04; W 4.63 -1.47 -6.98; W 1.87 2.91 -7.82; W -0.86 -5.88 -6.16; W -2.66 2.87 7.72; W 1.00 0.43 8.60; W 2.83 2.86 7.72; W -0.82 5.32 6.85; W 0.04 0.46 -8.71; W 1.00 -3.98 7.72; W 0.04 -3.93 -7.82; W -1.74 0.43 8.60; W 0.96 5.37 -6.97; W -1.74 -3.98 7.72; W -5.40 -1.53 6.86; W -3.62 2.91 -7.82; W -2.70 0.46 -8.71; W -2.70 -3.93 -7.82; W 2.79 0.46 -8.71; W 3.75 0.43 8.60; W -0.81 -1.99 9.37; W -4.49 0.43 8.60; W 0.97 -1.96 -9.47; W 1.93 -1.99 9.37; W -1.78 -1.96 -9.47; W -3.56 -1.99 9.37; W -5.45 0.46 -8.71; W 5.53 0.46 -8.71; W 3.71 -1.96 -9.47; W -0.84 2.38 10.25; W 1.02 4.85 9.37; W 0.96 2.39 -10.34; W 4.68 -1.99 9.37; W 0.05 4.89 -9.47; W -4.52 -1.96 -9.47; W 1.91 2.38 10.25; W -1.79 2.39 -10.34; W -0.83 -6.42 8.60; W -3.58 2.38 10.25; W 0.08 -4.47 10.25; W 0.06 -0.01 11.23; W 3.70 2.39 -10.34; W -0.87 -4.46 -10.34; W 1.87 -4.46 -10.34; W -0.91 0.02 -11.38; W -2.67 -4.47 10.25; W 1.83 0.02 -11.38; W -2.69 -0.01 11.23; W 2.80 -0.01 11.23; W -3.66 0.02 -11.38; W 1.06 -2.43 11.77; W 0.06 -2.51 -11.88; W -1.68 -2.43 11.77; W 4.58 0.02 -11.38; W -2.68 -2.51 -11.88; W 2.81 -2.51 -11.88; W -5.43 -0.01 11.22; W 5.55 -0.01 11.23; W 0.15 4.41 11.77; W 3.81 -2.43 11.77; W -0.85 4.34 -11.88; W 1.89 4.34 -11.88; W -4.43 -2.43 11.77; W 0.96 2.01 12.85; W -6.40 0.02 -11.38; W -1.78 2.01 12.85; W 3.70 2.01 12.85; W -0.87 -4.84 12.85; W -4.53 2.01 12.85"}, "run_times": ["relaxations with the learned potential PET-MAD, which propose the guest's sites, 3 runs (128 to 150 atoms): 77 to 206 s each on 16 vCPUs (AMD EPYC).", "r²SCAN relaxation, 19 runs (128 to 151 atoms): 105 to 1,408 s each on 8 vCPUs (AMD EPYC, Intel Xeon).", "r²SCAN single point, with a search for lower electronic states, in the DFT code, 10 runs (128 to 151 atoms): 31 to 60 s each on one H200.", "PBEsol stresses of the perfect crystal, for its lattice, in the DFT code (1 atoms): 4 s on 16 vCPUs (AMD EPYC).", "PBEsol single point, with a search for lower electronic states, in the DFT code, 3 runs (128 to 150 atoms): 14 to 29 s each on one H200.", "RPBE stresses of the perfect crystal, for its lattice, in the DFT code (1 atoms): 5 s on 16 vCPUs (AMD EPYC).", "RPBE single point, with a search for lower electronic states, in the DFT code, 5 runs (128 to 151 atoms): 12 to 36 s each on one H200.", "PBEsol single point, with a search for lower electronic states, in the DFT code, 4 runs (150 to 151 atoms): 23 to 33 s each on one H100.", "r²SCAN single point, with a search for lower electronic states, in the DFT code, 2 runs (150 to 151 atoms): 2,441 to 3,059 s each on 16 vCPUs (Intel Xeon).", "RPBE single point, with a search for lower electronic states, in the DFT code, 2 runs (150 to 151 atoms): 30 to 34 s each on one H100."]}